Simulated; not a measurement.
{"material": "P-43m Cu₃VS₄(110) on Pm-3m LaAlO₃(110)", "family": "junctions of semiconductors and insulators", "design": {"substrate": "LaAlO3 Pm-3m", "film": "Cu3VS4", "fit": 1}, "method": "One abrupt interface between two stoichiometric slabs in vacuum, at 0 K, with the film strained to the substrate. Indices are on the axes of each space group's standard setting. Each crystal was relaxed beforehand in r²SCAN+rVV10 in VASP. The learned potential PET-MAD ranked its faces and endings, and with D3 chose the arrangement, and but for magnetic metals and some other magnets set the film's thinning and inner displacements and each slab's far face, which DFT holds as they are. r²SCAN+rVV10 in our DFT code (PAW, 480 eV, dipole correction) relaxed up to 6 Å on each side of the interface, and the same atoms of each slab alone, for up to three pairs of endings. The values are those of the pair with the highest work of separation less the cost of its two cuts, which is the potential's less what the bare slabs gain in DFT. That pair's bare film is then compared, by its shape, with a table, made once beforehand, of the substrates that this library's calculations relaxed for the same cut of its face. Here the most like of them lies clearly above the lowest in a cell that tiles this one, of those with no more paired anions. So the film is also started from that lowest slab, strained to fit, and relaxed and run in the same way as the search's. It ends 0.19 J/m² lower, so the work of separation, the film's bare levels and the dipole are that film's. The field that carries the film's band edges to the interface in the joined cell is still fitted with the search's own film. Band edges are those of the unstrained bulk crystals in HSE06, plus any spin–orbit shift, lined up by the atoms' potentials in each slab's middle, and followed to the interface along any field there. The spin–orbit shifts of LaAlO₃ and Cu₃VS₄ are from r²SCAN in VASP.", "check_against_measurements": {"summary": "The valence offsets were compared with published measurements on 103 pairs, whatever face was measured, and the conduction offsets on 40, many of them derived from measured gaps. They were 0.91 and 0.93 eV off (root mean square). Half of the valence offsets were within 0.38 eV, but 19 missed by over 1 eV, and the worst by 3.9 eV. Sorted afterwards, those with a face that is said to be made neutral by a partly filled plane, or with a warning of a field, did no better than predicting no change, and those with a gap of over 6 eV were about 1.2 eV off. The work and the dipole are unchecked. About a fifth of the library was added after this comparison: most of its magnets, ordered alloys and semimetals, every crystal of over 24 atoms, and those with Pr, Nd or a noble gas.", "properties": {"valence offset": {"bar": "missed, with a mean error in a change of 0.92 eV, against a bar of 0.35 and 1.76 for predicting no change", "least_change_taken_as_resolved": "0.95 eV"}, "conduction offset": {"bar": "missed, with a mean error in a change of 0.70 eV, against a bar of 0.35 and 1.42 for predicting no change", "least_change_taken_as_resolved": "0.95 eV"}}}, "warnings": ["Nothing tests how far the two crystals would react in time, or whether this interface could be grown. Other faces, endings or oxygen contents can give very different values."], "caution": "Some of these results are doubtful; see the notes after them.", "substrate": {"formula": "LaAlO3", "space_group": "Pm-3m", "lattice_lengths_A": [3.775, 3.775, 3.775], "face": "(110)", "cells_in_the_ending": 1, "outer_planes_before_relaxing": "O, LaAlO at 1.3 Å, O₂ at 2.7 Å (the cut goes through a plane of O₂, and leaves it partly filled, with O)", "on_the_relaxed_bare_face": "each element's outermost atom lies at a depth of 0.0 Å for O, 0.9 Å for La and 1.1 Å for Al", "hse06_gap_eV": 4.87, "r2scan_rvv10_gap_without_spin_orbit_coupling_eV": 4.0, "spin_orbit_coupling_included": true, "bare_ionisation_energy_eV": 7.39, "bare_electron_affinity_eV": 2.53}, "film": {"formula": "Cu3VS4", "space_group": "P-43m", "lattice_lengths_A": [5.342, 5.342, 5.342], "face": "(110)", "cells_in_the_ending": 1, "outer_planes_before_relaxing": "CuS, CuVS₂ at 1.9 Å (the cut goes through a plane of Cu₂S₂, and leaves it partly filled, with CuS)", "on_the_relaxed_bare_face": "each element's outermost atom lies at a depth of 0.0 Å for S, 1.7 Å for V and 1.7 Å for Cu", "note": "The lattice lengths are the unstrained crystal's, and the bare levels the strained film's.", "hse06_gap_eV": 2.0, "r2scan_rvv10_gap_without_spin_orbit_coupling_eV": 1.19, "spin_orbit_coupling_included": true, "bare_ionisation_energy_eV": 7.12, "bare_electron_affinity_eV": 5.12}, "fit": "1 cell of Cu₃VS₄(110) on 2 of LaAlO₃(110), with [001] along [1-10], in 40.3 Å² and 118 atoms; the film is strained by −0.1% and −0.1% in the plane and +0.2% along its normal", "values": {"valence_offset_eV": 1.73, "conduction_offset_eV": -1.13, "work_of_separation_J_per_m2": null, "shortest_distance_across_A": 1.95, "interface_dipole_eV": 1.46, "alignment": "straddling (type I), with the lower conduction edge in Cu₃VS₄ and the higher valence edge in Cu₃VS₄"}, "standard_errors": {}, "definitions": {"valence_offset_eV": "The film's valence edge less the substrate's.", "conduction_offset_eV": "The film's conduction edge less the substrate's.", "work_of_separation_J_per_m2": "The energy to part the interface into two relaxed slabs, with the film still strained.", "shortest_distance_across_A": "The shortest distance between an atom of the substrate and one of the film.", "interface_dipole_eV": "How far joining raises the film's levels against the substrate's, from where a common vacuum level puts them."}, "search": ["LaAlO₃ ends, before relaxing and in one cell of its face, in O, LaAlO at 1.3 Å, O₂ at 2.7 Å (the cut goes through a plane of O₂, and leaves it partly filled, with O)", "Cu₃VS₄ ends, before relaxing and in one cell of its face, in CuS, CuVS₂ at 1.9 Å (the cut goes through a plane of Cu₂S₂, and leaves it partly filled, with CuS)"], "other_endings": [], "bonding": "shortest distance across 1.95 Å (Cu–O, the film's atom first); contacts within 1.17 times their covalent radii and 0.7 Å of both atoms' shortest: Cu–O 2.5 per nm² at 1.95 Å, S–La 5.0 per nm² at 3.20–3.62 Å", "structure": {"cell_A": [[0.0, 5.338, 0.0], [-7.55, 0.0, 0.0], [0.0, 0.0, 56.0]], "symbols": "O La Al O O O La Al O O O La Al O O O La Al O O O La Al O O O La Al O O O La Al O O O La Al O O O La Al O O O La Al O O O La Al O O O La Al O O O La Al O O O La Al O O Cu S Cu V S S S Cu Cu S Cu V S S S Cu Cu S Cu V S S S Cu Cu S Cu V S S S Cu Cu S Cu V S S S Cu Cu S Cu V S S S Cu", "substrate_atoms": 70, "positions_from_the_learned_potential_A": [[-1.89, 4.32, 7.08], [-3.77, 5.28, 8.04], [-1.89, 2.82, 8.15], [-3.77, 2.53, 7.98], [-1.89, 1.28, 9.29], [-1.89, 3.9, 9.6], [-3.78, 2.65, 10.79], [-1.89, 0.0, 10.76], [-3.77, 0.02, 10.76], [-1.89, 4.06, 12.17], [-1.89, 1.38, 12.06], [-3.77, 0.0, 13.44], [-1.89, 2.67, 13.44], [-3.77, 2.67, 13.44], [-1.89, 1.33, 14.77], [-1.89, 4.0, 14.77], [-3.77, 2.67, 16.11], [-1.89, 0.0, 16.11], [-3.77, 0.0, 16.11], [-1.89, 4.0, 17.44], [-1.89, 1.33, 17.44], [-3.77, 0.0, 18.78], [-1.89, 2.67, 18.78], [-3.77, 2.67, 18.78], [-1.89, 1.4, 20.19], [-1.82, 4.08, 20.02], [-3.77, 2.63, 21.46], [-1.94, 5.32, 21.47], [-3.77, 5.27, 21.31], [-1.86, 3.8, 22.56], [-2.09, 1.13, 23.04], [-3.73, 5.17, 24.64], [-1.9, 2.72, 24.03], [-3.79, 2.77, 24.22], [-1.73, 4.2, 25.11], [-5.66, 4.32, 7.08], [-7.55, 5.28, 8.04], [-5.66, 2.82, 8.15], [-7.55, 2.53, 7.98], [-5.66, 1.28, 9.29], [-5.66, 3.9, 9.6], [-0.0, 2.65, 10.79], [-5.66, 0.0, 10.76], [-7.55, 0.02, 10.76], [-5.66, 4.06, 12.17], [-5.66, 1.38, 12.06], [0.0, 0.0, 13.44], [-5.66, 2.67, 13.44], [0.0, 2.67, 13.44], [-5.66, 1.33, 14.77], [-5.66, 4.0, 14.77], [0.0, 2.67, 16.11], [-5.66, 0.0, 16.11], [0.0, 0.0, 16.11], [-5.66, 4.0, 17.44], [-5.66, 1.33, 17.44], [0.0, 0.0, 18.78], [-5.66, 2.67, 18.78], [0.0, 2.67, 18.78], [-5.65, 1.39, 20.19], [-5.73, 4.07, 20.04], [-0.0, 2.69, 21.35], [-5.61, 5.33, 21.47], [-0.0, 0.1, 21.52], [-5.69, 3.88, 22.6], [-5.46, 1.17, 23.03], [-0.01, 5.31, 24.02], [-5.65, 2.75, 23.98], [-7.54, 2.44, 23.95], [-5.9, 4.03, 25.28], [-3.55, 2.7, 48.56], [-5.43, 1.66, 48.92], [-5.51, 0.28, 47.11], [-5.55, 2.95, 47.11], [-3.67, 4.25, 47.03], [-7.3, 4.19, 47.14], [-5.57, 1.67, 45.31], [-7.43, 2.99, 45.22], [-3.67, 2.92, 45.18], [-1.76, 1.67, 45.1], [-1.76, 0.27, 43.3], [-1.76, 2.94, 43.3], [-7.51, 4.21, 43.3], [-3.56, 4.21, 43.3], [-1.76, 1.67, 41.5], [-3.64, 2.94, 41.41], [-7.42, 2.94, 41.41], [-5.53, 1.67, 41.32], [-5.54, 0.27, 39.52], [-5.53, 2.94, 39.52], [-3.73, 4.21, 39.52], [-7.34, 4.21, 39.52], [-5.53, 1.67, 37.72], [-7.42, 2.94, 37.62], [-3.64, 2.94, 37.62], [-1.76, 1.67, 37.53], [-1.76, 0.27, 35.73], [-1.76, 2.94, 35.73], [-7.51, 4.21, 35.73], [-3.56, 4.21, 35.73], [-1.76, 1.67, 33.93], [-3.64, 2.94, 33.84], [-7.42, 2.94, 33.84], [-5.53, 1.67, 33.75], [-5.53, 0.27, 31.95], [-5.54, 2.94, 31.95], [-3.73, 4.21, 31.92], [-7.34, 4.22, 31.97], [-5.57, 1.67, 30.15], [-7.48, 2.9, 30.13], [-3.72, 2.99, 29.97], [-1.85, 1.69, 29.97], [-1.82, 0.24, 28.25], [-1.74, 2.93, 28.16], [-7.53, 4.25, 28.32], [-3.55, 4.13, 28.0], [-1.51, 1.57, 26.42], [-7.41, 3.3, 26.34]], "relaxed_positions_A": [[-1.89, 4.32, 7.08], [-3.77, 5.28, 8.04], [-1.89, 2.82, 8.15], [-3.77, 2.53, 7.98], [-1.89, 1.28, 9.29], [-1.89, 3.9, 9.6], [-3.78, 2.65, 10.79], [-1.89, 0.0, 10.76], [-3.77, 0.02, 10.76], [-1.89, 4.06, 12.17], [-1.89, 1.38, 12.06], [-3.77, 0.0, 13.44], [-1.89, 2.67, 13.44], [-3.77, 2.67, 13.44], [-1.89, 1.33, 14.77], [-1.89, 4.0, 14.77], [-3.77, 2.67, 16.11], [-1.89, 0.0, 16.11], [-3.77, 0.0, 16.11], [-1.89, 4.0, 17.44], [-1.89, 1.33, 17.44], [-3.77, 0.0, 18.78], [-1.89, 2.67, 18.78], [-3.77, 2.67, 18.78], [-1.88, 1.41, 20.21], [-1.82, 4.09, 20.03], [-3.78, 2.62, 21.47], [-1.94, 5.31, 21.47], [-3.78, 5.29, 21.32], [-1.9, 3.8, 22.57], [-2.08, 1.13, 23.05], [-3.75, 5.19, 24.57], [-1.91, 2.73, 24.05], [-3.8, 2.71, 24.25], [-1.79, 4.23, 25.1], [-5.66, 4.32, 7.08], [-7.55, 5.28, 8.04], [-5.66, 2.82, 8.15], [-7.55, 2.53, 7.98], [-5.66, 1.28, 9.29], [-5.66, 3.9, 9.6], [-0.0, 2.65, 10.79], [-5.66, 0.0, 10.76], [-7.55, 0.02, 10.76], [-5.66, 4.06, 12.17], [-5.66, 1.38, 12.06], [0.0, 0.0, 13.44], [-5.66, 2.67, 13.44], [0.0, 2.67, 13.44], [-5.66, 1.33, 14.77], [-5.66, 4.0, 14.77], [0.0, 2.67, 16.11], [-5.66, 0.0, 16.11], [0.0, 0.0, 16.11], [-5.66, 4.0, 17.44], [-5.66, 1.33, 17.44], [0.0, 0.0, 18.78], [-5.66, 2.67, 18.78], [0.0, 2.67, 18.78], [-5.67, 1.39, 20.19], [-5.73, 4.06, 20.06], [-0.0, 2.68, 21.37], [-5.62, 5.33, 21.48], [-0.01, 0.08, 21.55], [-5.65, 3.9, 22.64], [-5.49, 1.18, 23.03], [-0.03, 5.3, 24.05], [-5.66, 2.75, 24.0], [-7.55, 2.48, 23.92], [-5.9, 4.0, 25.32], [-3.54, 2.71, 48.59], [-5.41, 1.67, 48.95], [-5.5, 0.28, 47.14], [-5.54, 2.96, 47.14], [-3.66, 4.25, 47.06], [-7.28, 4.2, 47.17], [-5.55, 1.68, 45.34], [-7.42, 2.99, 45.24], [-3.65, 2.93, 45.21], [-1.74, 1.68, 45.13], [-1.75, 0.28, 43.33], [-1.74, 2.95, 43.33], [-7.49, 4.22, 43.33], [-3.55, 4.22, 43.33], [-1.74, 1.68, 41.53], [-3.63, 2.95, 41.43], [-7.4, 2.95, 41.43], [-5.52, 1.68, 41.34], [-5.52, 0.28, 39.54], [-5.52, 2.95, 39.54], [-3.71, 4.22, 39.54], [-7.32, 4.22, 39.54], [-5.52, 1.68, 37.74], [-7.4, 2.95, 37.65], [-3.63, 2.95, 37.65], [-1.74, 1.68, 37.56], [-1.75, 0.28, 35.76], [-1.74, 2.95, 35.76], [-7.49, 4.22, 35.76], [-3.55, 4.22, 35.76], [-1.74, 1.68, 33.96], [-3.63, 2.95, 33.86], [-7.4, 2.95, 33.86], [-5.52, 1.68, 33.78], [-5.52, 0.29, 31.97], [-5.53, 2.95, 31.98], [-3.73, 4.22, 31.95], [-7.33, 4.24, 32.01], [-5.56, 1.68, 30.17], [-7.48, 2.92, 30.19], [-3.71, 3.01, 29.99], [-1.84, 1.71, 30.01], [-1.81, 0.28, 28.26], [-1.71, 2.96, 28.18], [-7.52, 4.3, 28.4], [-3.53, 4.15, 28.04], [-1.36, 1.6, 26.46], [-7.24, 3.24, 26.5]], "largest_force_eV_per_A": 0.05}, "notes_on_the_results": {"warnings": ["LaAlO₃'s bare levels, and so the dipole, are those of its partly filled plane, and may be far from a real surface's. So may the line-up, where the crystals hardly bond.", "Cu₃VS₄'s bare levels, and so the dipole, are those of its partly filled plane, and may be far from a real surface's. So may the line-up, where the crystals hardly bond.", "Alone, the slab of Cu₃VS₄ has rearranged, moving an atom of Cu by 4.0 Å. Its bare levels are that slab's, and the work is measured against it.", "The joined cell is the search's own, and wasn't started again from the lower bare film, so it may not be the lowest. A lower one would have a higher work, and could have another line-up and dipole.", "The comparison with measurements had each search's own bare slabs and joined cell, so it doesn't test a work that is found this way."], "why_null": "Values of work_of_separation_J_per_m2 that aren't known to be sound are left out."}, "run_times": ["structure search with the learned potential PET-MAD and D3 (118 atoms): 351 s on 16 vCPUs (AMD EPYC).", "r²SCAN+rVV10 potentials and edges of a bulk crystal in our DFT code, 2 runs (5 to 8 atoms): 4 to 8 s each on 16 vCPUs (AMD EPYC).", "HSE06 band edges of a bulk crystal in our DFT code, 2 runs (5 to 8 atoms): 5 to 13 s each on 16 vCPUs (AMD EPYC).", "r²SCAN+rVV10 relaxation of a slab in our DFT code, 3 runs (48 to 118 atoms): 42 to 328 s each on 16 vCPUs (AMD EPYC, Intel Xeon).", "r²SCAN+rVV10 single point of a slab in our DFT code, 3 runs (48 to 118 atoms): 22 to 183 s each on 16 vCPUs (AMD EPYC).", "r²SCAN+rVV10 relaxation of the film that starts from the table's slab in our DFT code (48 atoms): 30 s on 16 vCPUs (Intel Xeon).", "r²SCAN+rVV10 single point of the film that starts from the table's slab in our DFT code (48 atoms): 96 s on 16 vCPUs (Intel Xeon).", "HSE06 band edges of LaAlO₃, at listed points and over the zone, in our DFT code (5 atoms): 9 s on 16 vCPUs (AMD EPYC).", "HSE06 band edges of Cu₃VS₄, at listed points and over the zone, in our DFT code (8 atoms): 15 s on 16 vCPUs (Intel Xeon)."]}